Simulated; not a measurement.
{"material": "amorphous Ge₁₈Si₁₇Te₆₅", "family": "chalcogenide glasses", "design": {"Ge": 18, "As": 0, "Sb": 0, "Si": 17, "Ga": 0, "chalcogens": {"Te": 100}}, "nominal_atomic_percent": {"Ge": 18, "Si": 17, "Te": 65.0}, "method": "One small cell of this glass, which a learned potential quenched from the melt. r²SCAN-D3 in the DFT code relaxed the atoms without spin, in a cell whose volume the potential had set, and HSE06 was run on the result. A gap lies between a cell's highest filled and lowest empty levels at Γ. The gap without tail states leaves about four orbitals per hundred atoms out of each band. The formation energy is from the elements' crystals, with no correction. The quench is many orders of magnitude faster than any real melt's, and the glass has no hydrogen or pores, so a deposited film may be denser or lighter. This composition may crystallise or unmix when it is really melted. In tests r²SCAN-D3 lowered the potential's resting cells by 20 to 75 meV/atom, so the potential's structures are approximate.", "check_against_measurements": "None of these values has been checked against measurements.", "atoms_in_the_cell": {"Ge": 14, "Si": 14, "Te": 52}, "shows_crystalline_order": false, "formation_energy_ev_per_atom": 0.04, "r2scan_gap_ev": 0.363, "r2scan_gap_without_tail_states_ev": 1.085, "hse06_gap_ev": 0.635, "hse06_gap_without_tail_states_ev": 1.458, "relaxation": {"converged": true, "steps": 11, "energy_change_ev": -2.161, "largest_force_left_ev_per_angstrom": 0.057}, "structure_from_the_learned_potential": {"cubic_cell_side_angstrom": 14.148, "positions_angstrom": {"Ge": [[7.419, 10.01, 3.875], [5.915, 11.159, 2.244], [11.478, 12.146, 8.904], [9.544, 5.859, 13.004], [13.452, 2.05, 13.405], [9.717, 10.889, 10.173], [10.433, 12.375, 13.9], [12.371, 0.829, 11.418], [12.547, 1.121, 3.36], [3.502, 0.788, 10.073], [8.936, 7.113, 2.402], [2.278, 5.991, 2.17], [12.084, 1.296, 7.005], [12.305, 5.552, 7.15]], "Si": [[0.34, 5.399, 4.663], [1.737, 3.786, 10.617], [9.495, 3.646, 1.547], [6.528, 6.409, 10.13], [5.683, 8.157, 6.683], [1.644, 10.99, 13.062], [6.189, 2.198, 3.223], [7.106, 9.684, 7.69], [13.593, 4.38, 10.428], [2.402, 10.025, 0.915], [3.78, 11.277, 9.704], [2.017, 11.62, 2.644], [13.106, 12.159, 5.276], [5.964, 10.419, 9.575]], "Te": [[3.595, 9.519, 6.574], [2.148, 9.452, 9.183], [7.462, 12.255, 10.389], [12.967, 4.621, 12.848], [4.561, 2.414, 1.314], [7.177, 2.568, 9.073], [9.292, 8.829, 8.558], [0.15, 0.012, 6.201], [7.597, 0.076, 3.417], [4.13, 12.351, 3.771], [3.631, 13.144, 8.059], [12.34, 10.517, 7.046], [6.989, 1.15, 6.671], [4.798, 9.327, 0.737], [5.286, 4.807, 11.683], [11.085, 5.626, 1.669], [13.117, 6.637, 9.397], [7.484, 11.519, 6.034], [1.929, 2.03, 12.416], [3.566, 12.295, 12.053], [10.409, 10.06, 12.51], [9.957, 0.001, 11.923], [11.319, 12.838, 3.68], [10.933, 2.666, 5.058], [2.79, 5.948, 11.385], [9.898, 4.558, 7.151], [8.223, 3.58, 13.536], [6.053, 8.609, 11.313], [4.864, 2.373, 5.383], [10.053, 13.897, 7.634], [2.564, 6.581, 4.693], [5.962, 1.153, 11.1], [1.092, 13.786, 1.686], [0.142, 3.872, 6.641], [7.738, 7.443, 0.068], [4.591, 5.183, 1.268], [2.979, 2.949, 8.604], [11.912, 2.667, 9.547], [13.823, 12.436, 13.878], [0.93, 7.958, 0.962], [0.662, 9.169, 11.671], [7.892, 4.069, 3.472], [12.632, 7.065, 5.051], [9.803, 9.584, 2.971], [5.524, 5.937, 7.837], [13.587, 13.013, 10.182], [10.875, 1.566, 1.224], [8.93, 5.687, 10.259], [0.459, 4.105, 2.493], [7.365, 12.945, 0.925], [0.472, 10.411, 4.231], [6.288, 7.681, 4.297]]}}, "structure_relaxed_by_dft": {"cubic_cell_side_angstrom": 14.148, "positions_angstrom": {"Ge": [[7.486, 9.904, 3.883], [5.914, 11.041, 2.264], [11.409, 11.981, 9.289], [9.572, 6.022, 12.569], [13.524, 2.121, 13.551], [9.763, 10.645, 10.567], [10.352, 12.211, 0.105], [12.219, 0.875, 11.674], [13.061, 1.118, 3.653], [3.511, 1.008, 9.715], [8.99, 7.163, 1.788], [2.447, 6.195, 2.383], [11.742, 1.102, 7.314], [12.17, 5.718, 7.001]], "Si": [[0.444, 5.528, 4.754], [1.591, 3.713, 10.329], [9.861, 3.632, 1.199], [6.16, 6.294, 10.065], [5.803, 8.296, 6.766], [1.605, 11.058, 13.115], [6.306, 2.301, 2.781], [7.367, 9.658, 7.805], [13.436, 4.302, 10.241], [2.227, 10.139, 1.088], [3.844, 11.281, 9.702], [2.03, 11.739, 2.866], [13.168, 12.242, 5.774], [6.072, 10.454, 9.609]], "Te": [[3.893, 9.903, 6.645], [2.322, 9.373, 9.129], [7.622, 12.135, 10.673], [12.95, 4.638, 12.681], [4.61, 2.806, 0.955], [7.099, 2.426, 8.644], [9.329, 8.603, 8.993], [0.015, 0.161, 6.842], [7.847, 0.245, 2.589], [4.305, 12.573, 3.599], [3.415, 13.154, 8.065], [12.316, 10.47, 7.351], [6.742, 0.838, 6.378], [4.569, 9.231, 0.959], [5.0, 4.669, 11.542], [11.18, 5.769, 1.636], [12.646, 6.578, 9.43], [7.969, 11.354, 6.002], [1.848, 1.565, 11.696], [3.648, 12.218, 12.108], [10.506, 9.902, 12.897], [9.87, 14.012, 12.253], [11.462, 13.145, 4.152], [10.643, 2.395, 5.272], [2.451, 5.729, 11.594], [9.825, 4.563, 6.769], [8.806, 3.5, 13.115], [5.725, 8.501, 11.262], [4.926, 2.321, 4.893], [9.829, 13.765, 8.245], [2.728, 6.528, 4.954], [5.93, 1.039, 10.72], [1.056, 13.888, 1.908], [14.077, 3.99, 6.675], [7.49, 7.442, 13.841], [4.693, 5.551, 1.145], [2.946, 3.091, 8.276], [11.598, 2.589, 9.611], [13.878, 12.754, 13.783], [0.863, 8.006, 1.283], [0.608, 9.373, 11.631], [8.16, 4.016, 3.101], [12.76, 7.264, 4.994], [9.815, 9.411, 2.819], [5.254, 6.052, 7.735], [13.473, 12.988, 10.536], [11.459, 1.624, 1.301], [8.438, 5.285, 10.12], [0.613, 4.321, 2.516], [7.184, 12.651, 0.54], [0.756, 10.695, 4.792], [6.516, 7.572, 4.466]]}}, "run_times": ["a learned potential's quench at 0.5 K/ps in LAMMPS, 4 melts to a run, 4 runs (400 atoms): 6,172 to 6,231 s each on 4 vCPUs (AMD EPYC).", "a learned potential's quench of 6 small cells in LAMMPS (80 atoms): 215 s on 4 vCPUs (AMD EPYC).", "r²SCAN-D3 relaxation, 6 runs (78 to 82 atoms): 133 to 481 s each on 16 vCPUs (AMD EPYC, Intel Xeon).", "r²SCAN-D3 single point, 6 runs (78 to 82 atoms): 9 to 24 s each on 16 vCPUs (AMD EPYC, Intel Xeon).", "HSE06 single point, 6 runs (78 to 82 atoms): 29 to 47 s each on 16 vCPUs (AMD EPYC, Intel Xeon)."]}